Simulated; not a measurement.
{"series": "Diffusion of Zn in place of Al, with one Al vacancy, along grain boundaries of CoAl (CsCl type)", "what_changes": "the boundary", "about": "These values are gathered from the members' own records, and the series may have further members that aren't given here. A pair of members is compared in the methods that have both. The methods disagree on it if two put it in opposite orders, each by more than any stated margin, and it's otherwise too close to tell if one is within that margin. Signs are counted likewise. A percentage is null where the mean size is within the margin. Agreement between methods doesn't show that they're right.", "quantities": [{"quantity": "migration barrier in the easiest direction, in eV", "methods_and_checks": ["Each migration barrier counts from the lowest state in its own cell, so a boundary that binds the mover can have a higher one than the crystal and still carry more. A migration barrier leaves out the cost of forming the defect. Antisites weren't sought beside a guest, while one of the host's own defects stands for any small group that was found with that atom less or more. Too few measurements could be compared to pass or fail our migration barriers in conducting compounds. The mean error of r²SCAN was 1.56 eV for 3 loosely measured activation energies of guests in films of TiN (205% of their size, with all of ours too high). Such measurements disagree widely, and a film may have open gaps between its grains."], "members": [{"member": "Σ3 (112)[1-10] symmetric tilt boundary"}, {"member": "Σ5 (310)[001] symmetric tilt boundary"}]}, {"quantity": "segregation energy of the lowest state, in eV (negative where it's bound)", "methods_and_checks": ["Each migration barrier counts from the lowest state in its own cell, so a boundary that binds the mover can have a higher one than the crystal and still carry more. A migration barrier leaves out the cost of forming the defect. Antisites weren't sought beside a guest, while one of the host's own defects stands for any small group that was found with that atom less or more. Too few measurements could be compared to pass or fail our migration barriers in conducting compounds. The mean error of r²SCAN was 1.56 eV for 3 loosely measured activation energies of guests in films of TiN (205% of their size, with all of ours too high). Such measurements disagree widely, and a film may have open gaps between its grains. "], "members": [{"member": "Σ3 (112)[1-10] symmetric tilt boundary"}, {"member": "Σ5 (310)[001] symmetric tilt boundary"}]}, {"quantity": "migration barrier in the easiest direction less the perfect crystal's, in eV", "methods_and_checks": ["Each migration barrier counts from the lowest state in its own cell, so a boundary that binds the mover can have a higher one than the crystal and still carry more. A migration barrier leaves out the cost of forming the defect. Antisites weren't sought beside a guest, while one of the host's own defects stands for any small group that was found with that atom less or more. Too few measurements could be compared to pass or fail our migration barriers in conducting compounds. The mean error of r²SCAN was 1.56 eV for 3 loosely measured activation energies of guests in films of TiN (205% of their size, with all of ours too high). Such measurements disagree widely, and a film may have open gaps between its grains."], "members": [{"member": "Σ3 (112)[1-10] symmetric tilt boundary"}, {"member": "Σ5 (310)[001] symmetric tilt boundary"}]}, {"quantity": "activation energy of that mover's dilute flux in the easiest direction less the perfect crystal's, in eV (with the segregation energy counted)", "methods_and_checks": ["Each migration barrier counts from the lowest state in its own cell, so a boundary that binds the mover can have a higher one than the crystal and still carry more. A migration barrier leaves out the cost of forming the defect. Antisites weren't sought beside a guest, while one of the host's own defects stands for any small group that was found with that atom less or more. Too few measurements could be compared to pass or fail our migration barriers in conducting compounds. The mean error of r²SCAN was 1.56 eV for 3 loosely measured activation energies of guests in films of TiN (205% of their size, with all of ours too high). Such measurements disagree widely, and a film may have open gaps between its grains. "], "members": [{"member": "Σ3 (112)[1-10] symmetric tilt boundary"}, {"member": "Σ5 (310)[001] symmetric tilt boundary"}]}]}